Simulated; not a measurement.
{"capacitor": "A film of wurtzite Al₀.₆₇Sc₀.₃₃N (0001), 8 cation planes thick, at the polar bulk's lattice, between Pt(111) electrodes, polarised upwards, with one N vacancy in the layer of cation plane 2", "model": "It's a periodic stack at 0 K, which starts as one domain with abrupt, coherent interfaces, though the search may move their outermost anions. One slab of the electrode joins the film's top to the next image's bottom, which shorts the capacitor. The cell's area is 55.3 Å², each plane has 6 of the film's cations, and the electrodes are strained onto it. The alloy is one ordered arrangement, with the same composition in every layer, and its rarer cations in zigzag chains of neighbours across the film, so its gap can differ from a random alloy's. Unless a change is named, the film starts stoichiometric, in whole bilayers. Polarisation is counted from the flat, layered form's, so it points to the metal-polar face.", "method": "Plane-wave PAW DFT in VASP 6.6.1 at 520 eV, with 3 irreducible k-points, Gaussian smearing of 0.15 eV and no spin. For each face the learned potential PET-MAD proposed structures, from a basin-hopping search of the registry and the outermost atoms' places, at one orientation of the electrode. Where it found several low ones, they were ranked by three DFT steps each, in a film of 6 cation planes whose middle was held as in the bulk. The whole stack's atoms and its third cell vector were then relaxed in r²SCAN+rVV10, with PET-MAD proposing the steps. Every other method is a single point on that structure. In that relaxed stack PET-MAD tried 6 anions to take. After three DFT steps its best starts had 0.01 eV, 0.09 eV and 0.00 eV (from the unrelaxed site) over the one that was relaxed in r²SCAN+rVV10, as a neutral cell. The defect repeats every 55 Å² (1.8×10¹⁴ cm⁻²), with its nearest image 5.6 Å away. A defect can trade electrons with the electrodes, and a charged one is then a sheet of charge, which can cost more than a dilute one would. The N goes to N₂ at 0 K, with no zero-point energy or correction of the molecule's binding. Where atoms took each other's sites, the defect is given where it ended. The emptied site is carried with the cation planes beside it. The bands' shifts are those of the electrostatic potential at the cations. A barrier is the distance from the Fermi level to the film's band edge, extrapolated to its outermost cations along the straight line of the electrostatic potential at its middle's atoms, whose slope is the field. In a polar (001) fluorite that line is fitted with a tail from each face, which falls to 31% a plane, so its field is the one that the middle would have without the faces' distortions. r²SCAN+rVV10's edges are those of a crystal that repeats the film's middle, on a Γ-centred mesh and without spin–orbit coupling. A layer's offset is null where it lacks a fifth or more of the bulk's anions.", "known_errors": "These energies have no measured values to be checked against. Faces of nearly the same energy can have very different barriers, and the search can miss a lower one. Between HfO₂, Hf₀.₅Zr₀.₅O₂ and ZrO₂ on one electrode, beyond the usual shift between those films, 30% of the barriers differed by over 0.25 eV (14% of their mean), and the worst by 2.5 eV, which can reverse the change on switching. So such a difference may come from the face that was found, and not from the film or electrode.", "numerical_checks": "The relaxation took 8 DFT points, and left a largest force of 0.019 eV/Å. A single point with spin ended with moments of up to 0.22 µB, on Pt, and an energy 0.031 eV a cell lower.", "the_film's_bulk": {"lattice": "stress-free", "atoms_in_its_cell": 12, "that_cell's_r²SCAN+rVV10_edges_A": [5.636, 5.657, 4.96], "angles_deg": [90.0, 90.0, 119.9], "gaps_eV": {"r²SCAN+rVV10": 3.28, "PBEsol": 2.8, "LDA": 2.75, "RPBE": 2.94, "TASK": 3.93, "HSE06": 4.2}, "the_polar_phase's_r²SCAN+rVV10_polarisation_across_the_film_uC_per_cm2": 106.3, "its_PBEsol_optical_permittivity": 5.7}, "the_electrodes": {"crystal": "fcc Pt", "face": "Pt(111)", "r²SCAN+rVV10_bulk_a_b_c_A": [3.935, 3.935, 3.935], "principal_strains_to_fit_the_film_percent": [1.8, 1.3], "atomic_planes": 5, "atoms_in_its_first_plane": {"Pt": 8}}, "energy_to_make_it_eV": {"r²SCAN+rVV10": 3.66, "PBEsol": 3.24, "LDA": 3.71, "RPBE": 2.6, "the_methods_agree_in_sign": "yes", "PBEsol_on_a_finer_k-mesh": 3.23, "r²SCAN+rVV10_with_spin": 3.64}, "without_the_defect": {"outcome": "It stays polar, with 102% of the bulk's polarisation across its middle.", "r²SCAN+rVV10_barriers_at_the_bottom_and_top_eV": {"for_electrons": [1.89, 2.22], "for_holes": [1.45, 1.12]}, "r²SCAN+rVV10_upward_field_MV_per_cm": 1.9}, "r²SCAN+rVV10_surroundings": {"the_emptied_site": {"height_above_the_bottom_cation_plane_A": 1.96, "its_nearest_atoms_before_A": "Al 1.88; Al 1.88; Al 1.88; Sc 2.09; N 2.98; N 3.00", "and_after_A": "Al 1.86; Al 1.89; Al 2.01; Sc 2.08; N 2.60; N 2.94; N 2.98; N 2.99"}, "electrons_that_the_electrode's_own_atoms_gain_at_the_bottom_and_top_by_Bader": [0.32, 0.01], "cation_planes_from_the_bottom": {"height_A": [0.0, 2.51, 5.01, 7.5, 9.98, 12.46, 14.95, 17.49], "cations'_offset_above_their_layer's_anions_A": [0.32, 0.49, 0.51, 0.52, 0.51, 0.51, 0.52, 0.57], "that_offset_in_the_bulk_A": [0.5, 0.5, 0.5, 0.5, 0.5, 0.5, 0.5, 0.5], "states_at_the_Fermi_level_per_eV_and_cation": [0.019, 0.0099, 0.00093, 0.00019, 0.00034, 0.00072, 0.01, 0.018], "cations'_mean_Bader_charge_e": [2.21, 2.0, 2.23, 2.23, 2.23, 2.23, 2.23, 2.19], "that_offset_without_the_defect_A": [0.44, 0.52, 0.52, 0.51, 0.51, 0.51, 0.51, 0.56], "the_defect's_shift_of_the_bands_against_the_Fermi_level_eV": [-0.19, -0.31, -0.09, -0.07, -0.08, -0.07, -0.06, -0.03]}}, "r²SCAN+rVV10_structure": {"formula": "Sc16N47Al32Pt40", "cell_A": [[5.636, 0.0, 0.0], [0.0, 9.81, 0.0], [1.467, -0.712, 31.498]], "only_these_atoms_are_printed": "those within 4.5 Å of the defect", "the_emptied_site_x_y_z_A": [0.08, 3.17, 1.96], "atoms_x_y_z_A": "N 4.60 1.83 -0.47; N 1.76 3.08 -0.45; N 2.12 0.01 -0.29; Sc 5.60 9.79 -0.18; Sc 2.77 4.93 -0.12; Al 5.63 3.27 -0.04; Al 2.84 1.68 0.08; Al 5.63 6.56 0.16; N 4.85 4.88 0.20; N 2.93 1.84 1.96; N 0.08 6.78 2.04; N 5.51 0.05 2.07; N 2.60 4.96 2.14; Sc 4.73 4.96 2.36; Sc 1.94 0.04 2.46; Al 4.72 1.70 2.53; Al 1.88 3.27 2.55; Al 1.86 6.64 2.59; N 4.62 1.84 4.40; N 1.78 3.16 4.41; N 4.84 4.96 4.60; Sc 2.76 4.95 4.93; Sc 5.59 0.07 4.99; Al 0.01 3.29 5.02; Al 2.84 1.73 5.02"}, "run_times": ["r²SCAN+rVV10 relaxation of the film's bulk crystal in VASP (12 atoms): 1,844 s on 32 vCPUs (AMD EPYC).", "r²SCAN+rVV10, PBEsol, LDA, RPBE, TASK band edges of the film's bulk crystal in VASP (12 atoms): 82 s on 32 vCPUs (Intel Xeon).", "HSE06 band edges of the film's bulk crystal in VASP (12 atoms): 927 s on 32 vCPUs (AMD EPYC).", "r²SCAN+rVV10 Berry phases and PBEsol optical permittivity of the film's bulk crystal in VASP (12 atoms): 672 s on 32 vCPUs (AMD EPYC).", "r²SCAN+rVV10 relaxation of an electrode's bulk crystal in VASP (4 atoms): 309 s on 16 vCPUs (AMD EPYC).", "r²SCAN+rVV10 relaxation and single points of a molecule in VASP (2 atoms): 178 s on 16 vCPUs (AMD EPYC).", "search for an interface's structure with the learned potential PET-MAD, 2 runs (88 atoms): 387 to 503 s each on 32 vCPUs (AMD EPYC, Intel Xeon).", "first relaxation of a capacitor with the learned potential PET-MAD, 7 runs (112 to 136 atoms): 14 to 24 s each on 8 vCPUs (AMD EPYC).", "r²SCAN+rVV10 relaxation of a capacitor in VASP, with steps from PET-MAD, 11 runs (112 to 136 atoms): 1,285 to 2,657 s each on 32 vCPUs (AMD EPYC, Intel Xeon).", "search for a defect's site with the learned potential PET-MAD (136 atoms): 85 s on 32 vCPUs (Intel Xeon).", "r²SCAN+rVV10 single point of a capacitor in VASP, with Bader charges by critic2, 2 runs (135 to 136 atoms): 746 to 1,056 s each on 32 vCPUs (AMD EPYC).", "PBEsol, LDA, RPBE single points of a capacitor in VASP, 2 runs (135 to 136 atoms): 996 to 1,162 s each on 32 vCPUs (Intel Xeon).", "PBEsol single point of a capacitor in VASP, 2 runs (135 to 136 atoms): 1,068 to 1,182 s each on 32 vCPUs (AMD EPYC).", "r²SCAN+rVV10 single point of a capacitor with spin in VASP, 2 runs (135 to 136 atoms): 3,081 to 4,445 s each on 32 vCPUs (AMD EPYC, Intel Xeon).", "TASK single point of a capacitor in VASP (136 atoms): 928 s on 32 vCPUs (Intel Xeon).", "r²SCAN+rVV10 band edges and Berry phase of a crystal that repeats the film's middle in VASP (12 atoms): 83 s on 32 vCPUs (AMD EPYC)."]}